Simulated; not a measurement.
{"formula": "RbGdSiSe4", "space_group": "P2_1", "property": "magnetic ground state among collinear orders", "method": {"name": "r²SCAN+rVV10", "program": "dft", "known_error": "On compounds whose moments are Gd's in our tests, it told rightly whether a magnet has a net moment or is an antiferromagnet in 74 of 88, and gave a net moment to 14 of the 68 antiferromagnets. Its competing phases and elements may have used any of our builds. Put on one zero, their energies agreed within 0.13 meV per atom in nine of ten, but about one magnetic run in fifty ended in another state."}, "notes": ["The moments are spins alone, and a site's is that within a sphere whose radius is about 0.4 of its atom's shortest bond.", "The gap in r²SCAN+rVV10 is typically 20 to 30% too narrow, by our tests."], "caution": "Some of these results are doubtful; see the notes after them.", "values": {"magnetic_order": "antiferromagnetic", "kind_of_order_is_decided_in_this_method": false, "net_moment_μB_per_formula_unit": 0.0, "site_moments_μB": {"Gd": [7.0, -7.0]}, "list_of_orders": [{"order": "the ground state's order (spins opposed in all of the Gd–Gd pairs at 4.54 Å, all at 5.27 Å, none at 6.64 Å and all at 8.62 Å)", "energy_meV_per_magnetic_atom": -0.2}, {"order": "spins opposed in half of the Gd–Gd pairs at 4.54 Å, half at 5.27 Å, none at 6.64 Å and half at 8.62 Å", "energy_meV_per_magnetic_atom": -0.1}, {"order": "spins opposed in all of the Gd–Gd pairs at 4.54 Å, all at 5.27 Å, none at 6.64 Å and none at 8.62 Å", "energy_meV_per_magnetic_atom": -0.1}, {"order": "spins opposed in half of the Gd–Gd pairs at 4.54 Å, half at 5.27 Å, all at 6.64 Å and half at 8.62 Å", "energy_meV_per_magnetic_atom": 0.0}, {"order": "parallel spins", "energy_meV_per_magnetic_atom": 0}]}, "structure": {"cell": {"a": 6.642, "b": 6.955, "c": 9.195, "beta": 108.84}, "sites": [["Rb", "2a", 0.2411, 0, 0.4375], ["Gd", "2a", 0.2684, 0.0179, 0.95], ["Si", "2a", 0.2886, 0.4818, 0.1752], ["Se", "2a", 0.0779, 0.4283, 0.9301], ["Se", "2a", 0.0942, 0.4852, 0.3346], ["Se", "2a", 0.464, 0.7433, 0.7791], ["Se", "2a", 0.4915, 0.7519, 0.205]], "relaxed_in": "r²SCAN+rVV10", "starting_structure": "a guess, made by putting other elements into another crystal's structure, and relaxing or resizing it with learned potentials"}, "ground_state": {"method": "r²SCAN+rVV10", "program": "dft", "energy_above_hull_meV_per_atom": 0}, "notes_on_the_results": {"notes": ["By their coarse meshes of k-points, the list's energies can be several meV off.", "The lowest orders that were compared lie within 1 meV per magnetic atom of each other, so in this method the crystal would order only below about 10 K, if at all, unless other pairs of spins couple more strongly.", "The magnetic order is undecided, since the lowest states are too close to rank with confidence. One of them has a net moment of 7.0 μB per formula unit, and the values are for another. Spins are opposed in all of the Gd–Gd pairs at 4.54 Å and in all at 5.27 Å. The spins form alternating (010) layers, 3.5 Å apart.", "This is the lowest state found from ten collinear starts. The list's distances and energies, per Gd, are from rougher runs with fewer k-points, on the structure relaxed from parallel spins. With the full k-points, and relaxed only where that promised a gain, this state lies 0.2 meV per Gd below parallel spins. Relaxing this order promised next to no gain, so its structure is the one to which the parallel start relaxed. The list leaves out further states, from 0.0 up."]}}